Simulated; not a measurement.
{"formula": "U4TiO4Se4", "space_group": "C2/m", "property": "magnetic ordering temperature, exchange couplings and magnons", "method": {"name": "r²SCAN linear response, with a classical Monte Carlo", "program": "The DFT code and UppASD 6.0.2", "known_error": "Our tests had too few crystals with such spins to give its error, but a weak ferromagnet's temperature can be over ten times too high."}, "notes": ["These values belong to the calculated collinear order, which may well not be the real one, and another order would have others.", "The spins are turned slightly, with all the electrons free to relax, and the energy is mapped on E = −Σ J e·e over pairs of unit vectors, so a positive J favours parallel spins.", "The response is on a k-mesh of 375 points, with 142 empty bands and a smearing of 0.1 eV.", "The Curie–Weiss temperature is much rougher than an ordering temperature, and can have the wrong sign where couplings compete.", "An element's sites are numbered as they come in the structure.", "The remaining notes are on the crystal's structure and ground state.", "A partly filled 5f shell has several states in r²SCAN, and a calculation can end in one that is up to 0.1 eV per atom above the lowest, with another gap and another ranking of the magnetic orders.", "The ground state's moments on uranium are the spins alone, without the orbital moments that spin–orbit coupling brings. The real moments on uranium, and their order, may be quite different, or they may vanish.", "r²SCAN puts the filled 5f levels of uranium too high and the empty ones too low, which can close a gap, and then makes its magnetic order unreliable.", "Without a U, r²SCAN can turn an insulating sulfide or selenide with moments into a metal, as r²SCAN did GaV₄S₈ in our tests, though most such metals had no gap in HSE06 either.", "r²SCAN can give a metal moments that are too large, or that the real one lacks, and can choose the wrong order."], "caution": "Some of these results are doubtful; see the notes after them.", "values": {"curie_temperature_K": null}, "structure": {"cell": {"a": 16.157, "b": 3.845, "c": 9.639, "beta": 118.32}, "sites": [["U", "4i", 0.2232, 0, 0.3126], ["U", "4i", 0.4788, 0, 0.6742], ["Ti", "2a", 0, 0, 0], ["O", "4i", 0.051, 0, 0.2311], ["O", "4i", 0.3164, 0, 0.5884], ["Se", "4i", 0.1169, 0, 0.6313], ["Se", "4i", 0.3768, 0, 0.978]], "relaxed_in": "r²SCAN", "starting_structure": "a guess, made by putting other elements into another crystal's structure, and relaxing or resizing it with learned potentials"}, "ground_state": {"method": "r²SCAN", "program": "dft", "energy_above_hull_meV_per_atom": 2, "magnetic_order": "ferromagnetic", "kind_of_order_is_decided_in_this_method": false}, "notes_on_the_results": {"notes": ["Because of the f moments of U, none of the figures below is given as a value.", "An oxide or a halide without a gap is often a false metal, whose couplings can be far from the real crystal's.", "In this calculation it is a metal. Its spins are U1 2.70, U2 2.73 and Ti 1.14 μB, with what they induce around them. Spin–orbit coupling is left out, and the functional describes the f moments of U badly, so what follows may be far from the truth.", "The chief couplings in meV, each with the first atom's number of such neighbours: U1–Ti +2.5 (1 at 3.43 Å); U2–Ti +8.0 (2 at 3.56 Å); U2–U2 +17.8 (1 at 3.73 Å), +16.1 (2 at 3.84 Å); U1–U1 +2.5 (2 at 3.81 Å), +11.7 (2 at 3.84 Å); U1–U2 0.00 (2 at 3.84 Å), +5.1 (1 at 3.94 Å); Ti–Ti −29.8 (2 at 3.84 Å). They are chosen by strength, number and nearness, and the strongest left out is U2–U2 +2.5 (2 at 5.36 Å).", "All of one atom's couplings add up to: U1 +43.6, U2 +84.4, Ti −21.1 meV. The model fades them out between 7 and 14 Å, and each sum is of the faded ones, though the chief couplings are given whole.", "Cooled in UppASD, the model ends in a spiral or canted state, 4.9 meV per spin below this order. That gain is 17.4% of the cooled state's energy. In that state the U2–Ti pairs at 3.56 Å that are parallel in this order have a mean cosine of +0.36, and the Ti–Ti pairs at 3.84 Å that are parallel in this order have a mean cosine of −0.74.", "In a classical Monte Carlo (UppASD) the cooled state orders at 145 K, against 249 K in mean field. That state isn't the collinear order that was calculated. Couplings from small turns may not hold so far from the calculated order, so they suggest only that turning some spins would lower it. Pairs with the small moments of Ti carry 40% of the couplings. Such moments change their size as they turn, which the model leaves out, so the temperatures are rough. The Curie–Weiss temperature is +221 K.", "The remaining notes are on the crystal's structure and ground state.", "The magnetic order is undecided, since the lowest states are too close to rank with confidence."]}, "run_times": {"this_property": ["r²SCAN single point (13 atoms, 60 k-points, spin-polarised, light settings): 2.8 min on 4 vCPUs (Intel Xeon).", "r²SCAN single point with exchange couplings (13 atoms, 375 k-points, spin-polarised): 47 min on 32 vCPUs (Intel Xeon).", "UppASD, classical Heisenberg Monte Carlo temperature scan with the model's ground state (5 spins and 533 couplings per cell, supercells of some thousands of spins): 27 s on 16 vCPUs (AMD EPYC).", "Together these used 25 vCPU-hours."]}}